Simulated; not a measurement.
{"formula": "Sr2PdGa10", "space_group": "I4/mmm", "property": "plasma frequency and Fermi velocity", "method": {"name": "r²SCAN", "program": "The DFT code and BoltzTraP2 26.3.1", "known_error": "In our tests on 28 metals, its plasma frequencies missed the measured ones by 13% in the median and were mostly too high, most of all in the magnets Fe and FeSn, at 1.7 and 2.6 times the measured."}, "notes": ["BoltzTraP2 interpolated the bands from 3553 irreducible k-points. The sums over the Fermi surface are at 300 K, without spin–orbit coupling. The plasma frequency is Drude's, unscreened. All electrons are taken to have one mean free path λ, which isn't calculated. Correlations that make electrons heavier are left out."], "structure": {"cell": {"a": 4.402, "c": 26.82}, "sites": [["Sr", "4e", 0, 0, 0.1476], ["Pd", "2a", 0, 0, 0], ["Ga", "4d", 0, 0.5, 0.25], ["Ga", "4e", 0, 0, 0.3032], ["Ga", "4e", 0, 0, 0.3965], ["Ga", "8g", 0, 0.5, 0.0504]], "relaxed_in": "r²SCAN", "starting_structure": "a guess, made by putting other elements into another crystal's structure, and relaxing or resizing it with learned potentials"}, "values": {"plasma_frequency_eV": 4.73, "rms_fermi_velocity_1e5_m_per_s": 7.72, "resistivity_times_mean_free_path_1e-16_ohm_m2": 18.0, "lowest_plasma_frequency_eV": 2.84, "highest_plasma_frequency_eV": 5.43, "resistivity_times_mean_free_path_along_best_axis_1e-16_ohm_m2": 14.0, "resistivity_times_mean_free_path_along_worst_axis_1e-16_ohm_m2": 41.6}, "ground_state": {"method": "r²SCAN", "program": "dft", "energy_above_hull_meV_per_atom": 0, "magnetic_order": "none"}, "notes_on_the_results": {"notes": ["The plasma frequency is 5.43 eV in the ab plane and 2.84 along c, with a root mean square of 4.73. On their own k-mesh, these sums have 0.29 states per eV and atom at the Fermi level.", "The resistivity times λ is 14.0 × 10⁻¹⁶ Ω m² in the ab plane and 41.6 along c, with a harmonic mean of 18.0."]}, "run_times": {"this_property": ["r²SCAN single point with band energies, 12 runs (13 atoms, 243 k-points): from 9 s (bands at 40 k-points) to 72 s (bands at 1,777 k-points) on 16 vCPUs, summing to 6.7 min.", "BoltzTraP2, band interpolation and Boltzmann transport, 5 runs (13 atoms): from 3 s (5 bands, 40 irreducible k-points) to 15 s (5 bands, 1,380 irreducible k-points) on 4 vCPUs (AMD EPYC), summing to 32 s.", "BoltzTraP2, band interpolation and Boltzmann transport (13 atoms, 6 bands, 3,553 irreducible k-points): 59 s on 32 vCPUs (Intel Xeon).", "Together these used 2.4 vCPU-hours."]}}